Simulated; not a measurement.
{"series": "Reactions of Sc(acac)3 in the gas: exchange at Sc–acac", "what_changes": "the other molecule", "about": "These values are gathered from the members' own records, and the series may have further members that aren't given here. A pair of members is compared in the methods that have both. The methods disagree on it if two put it in opposite orders, each by more than any stated margin, and it's otherwise too close to tell if one is within that margin. Signs are counted likewise. A percentage is null where the mean size is within the margin. Agreement between methods doesn't show that they're right.", "quantities": [{"quantity": "the reaction's enthalpy at 298 K, in kJ/mol", "methods_and_checks": ["Single points in def2-TZVPD in PySCF, on ωB97X-D3(BJ) structures (or in a few cases ωB97X-V's) that the learned potential OrbMol-v2 proposed, with harmonic thermal terms. Each is one reaction of free molecules in the gas, which was listed by rule, and the pair may react faster in another way. Against measurements on small molecules, ωB97M-V missed three of our five marks. Its reaction enthalpies are off by 7 kJ/mol on average (8%) in 27 cases with no transition metal, which passed, and by 20 (24%) in 14 with one, which missed. Its 16 rates of abstraction are off threefold on average, which passed. Its 12 other rates are off twentyfold, and their changes between like cases by 106%, which missed. The worst are its only two of transition metals: Ti(NMe2)4 with NH3 is ten million times too slow, for no known reason, and Fe(CO)4 with H2, which changes spin, 20,000 times too fast. Its 20 activation energies are off by 7 kJ/mol (42%), which missed. In that order CCSD(T), which lacks that Ti case, is off by 6%, 16%, elevenfold, eightfold and 21%. Four more cases have no calculated rate. Nearly all the rates are of silanes and germanes, and none is of Mo, W, Ru, Rh or Ir, nor of an exchange between centres, a silylation, an addition to an oxo or a transfer of O."], "members": [{"member": "Sc(acac)3 + AlH3 → ScH(acac)2 + AlH2(acac) (acac is acetylacetonate, C5H7O2)", "ωB97M-V": -9.6, "PW6B95-D3(BJ)": -12.8, "PBE0-D3(BJ)": -10.9, "r²SCAN-D4": -11.2}, {"member": "Sc(acac)3 + BH3 → ScH(acac)2 + BH2OC(CH3)(CHC(CH3)(O)) (acac is acetylacetonate, C5H7O2)", "ωB97M-V": 72.0, "PW6B95-D3(BJ)": 65.5, "PBE0-D3(BJ)": 63.7, "r²SCAN-D4": 73.6}, {"member": "Sc(acac)3 + CH3OH → Sc(CH3O)(acac)2 + Hacac (acac is acetylacetonate, C5H7O2)", "ωB97M-V": 76.8, "PW6B95-D3(BJ)": 70.9, "PBE0-D3(BJ)": 67.3, "r²SCAN-D4": 68.9}, {"member": "Sc(acac)3 + HCl → Sc(acac)2Cl + Hacac (acac is acetylacetonate, C5H7O2)", "ωB97M-V": 31.1, "PW6B95-D3(BJ)": 25.4, "PBE0-D3(BJ)": 18.8, "r²SCAN-D4": 23.3}, {"member": "Sc(acac)3 + HI → Sc(acac)2I + Hacac (acac is acetylacetonate, C5H7O2)", "note": "Its own record has doubts.", "ωB97M-V": 39.1, "PW6B95-D3(BJ)": 31.5, "PBE0-D3(BJ)": 23.0, "r²SCAN-D4": 30.6}, {"member": "Sc(acac)3 + SiH4 → Sc(SiH3)(acac)2 + Hacac (acac is acetylacetonate, C5H7O2)", "ωB97M-V": 247.4, "PW6B95-D3(BJ)": 238.7, "PBE0-D3(BJ)": 224.8, "r²SCAN-D4": 241.8}], "agreement": {"margin": 4.0, "all methods": {"on_each_member's_sign": {"agree": 6, "disagree": 0}, "on_each_pair's_order": {"agree": 14, "disagree": 1}}, "PW6B95-D3(BJ) against ωB97M-V": {"on_each_member's_sign": {"agree": 6, "disagree": 0}, "on_each_pair's_order": {"agree": 15, "disagree": 0}, "mean_difference": -6.27, "mean_absolute_difference_as_percent_of_the_mean_size": 7.9, "mean_absolute_difference_in_changes_between_members_as_percent_of_their_mean_size": 2.3}, "PBE0-D3(BJ) against ωB97M-V": {"on_each_member's_sign": {"agree": 6, "disagree": 0}, "on_each_pair's_order": {"agree": 14, "disagree": 0, "too_close_to_tell": 1}, "mean_difference": -11.7, "mean_absolute_difference_as_percent_of_the_mean_size": 14.7, "mean_absolute_difference_in_changes_between_members_as_percent_of_their_mean_size": 9.1}, "r²SCAN-D4 against ωB97M-V": {"on_each_member's_sign": {"agree": 6, "disagree": 0}, "on_each_pair's_order": {"agree": 14, "disagree": 1}, "mean_difference": -4.97, "mean_absolute_difference_as_percent_of_the_mean_size": 6.9, "mean_absolute_difference_in_changes_between_members_as_percent_of_their_mean_size": 4.9}}}, {"quantity": "the enthalpy of the fastest path's highest saddle over the free reactants at 298 K, in kJ/mol", "methods_and_checks": ["Single points in def2-TZVPD in PySCF, on ωB97X-D3(BJ) structures (or in a few cases ωB97X-V's) that the learned potential OrbMol-v2 proposed, with harmonic thermal terms. Each is one reaction of free molecules in the gas, which was listed by rule, and the pair may react faster in another way. Against measurements on small molecules, ωB97M-V missed three of our five marks. Its reaction enthalpies are off by 7 kJ/mol on average (8%) in 27 cases with no transition metal, which passed, and by 20 (24%) in 14 with one, which missed. Its 16 rates of abstraction are off threefold on average, which passed. Its 12 other rates are off twentyfold, and their changes between like cases by 106%, which missed. The worst are its only two of transition metals: Ti(NMe2)4 with NH3 is ten million times too slow, for no known reason, and Fe(CO)4 with H2, which changes spin, 20,000 times too fast. Its 20 activation energies are off by 7 kJ/mol (42%), which missed. In that order CCSD(T), which lacks that Ti case, is off by 6%, 16%, elevenfold, eightfold and 21%. Four more cases have no calculated rate. Nearly all the rates are of silanes and germanes, and none is of Mo, W, Ru, Rh or Ir, nor of an exchange between centres, a silylation, an addition to an oxo or a transfer of O."], "members": [{"member": "Sc(acac)3 + BH3 → ScH(acac)2 + BH2OC(CH3)(CHC(CH3)(O)) (acac is acetylacetonate, C5H7O2)", "ωB97M-V": 93.8, "PW6B95-D3(BJ)": 90.0, "PBE0-D3(BJ)": 88.0, "r²SCAN-D4": 93.5}, {"member": "Sc(acac)3 + HCl → Sc(acac)2Cl + Hacac (acac is acetylacetonate, C5H7O2)", "ωB97M-V": 2.2, "PW6B95-D3(BJ)": 1.0, "PBE0-D3(BJ)": -2.0, "r²SCAN-D4": -9.0}, {"member": "Sc(acac)3 + HI → Sc(acac)2I + Hacac (acac is acetylacetonate, C5H7O2)", "note": "Its own record has doubts.", "ωB97M-V": -2.7, "PW6B95-D3(BJ)": -2.4, "PBE0-D3(BJ)": -7.3, "r²SCAN-D4": -5.1}, {"member": "Sc(acac)3 + SiH4 → Sc(SiH3)(acac)2 + Hacac (acac is acetylacetonate, C5H7O2)", "ωB97M-V": 206.5, "PW6B95-D3(BJ)": 199.5, "PBE0-D3(BJ)": 194.9, "r²SCAN-D4": 201.1}], "agreement": {"margin": 4.0, "all methods": {"on_each_member's_sign": {"agree": 2, "disagree": 0, "too_close_to_tell": 2}, "on_each_pair's_order": {"agree": 5, "disagree": 0, "too_close_to_tell": 1}}, "PW6B95-D3(BJ) against ωB97M-V": {"on_each_member's_sign": {"agree": 2, "disagree": 0, "too_close_to_tell": 2}, "on_each_pair's_order": {"agree": 5, "disagree": 0, "too_close_to_tell": 1}, "mean_difference": -2.92, "mean_absolute_difference_as_percent_of_the_mean_size": 4.0, "mean_absolute_difference_in_changes_between_members_as_percent_of_their_mean_size": 3.4}, "PBE0-D3(BJ) against ωB97M-V": {"on_each_member's_sign": {"agree": 2, "disagree": 0, "too_close_to_tell": 2}, "on_each_pair's_order": {"agree": 6, "disagree": 0}, "mean_difference": -6.55, "mean_absolute_difference_as_percent_of_the_mean_size": 8.6, "mean_absolute_difference_in_changes_between_members_as_percent_of_their_mean_size": 3.3}, "r²SCAN-D4 against ωB97M-V": {"on_each_member's_sign": {"agree": 2, "disagree": 0, "too_close_to_tell": 2}, "on_each_pair's_order": {"agree": 5, "disagree": 0, "too_close_to_tell": 1}, "mean_difference": -4.83, "mean_absolute_difference_as_percent_of_the_mean_size": 6.3, "mean_absolute_difference_in_changes_between_members_as_percent_of_their_mean_size": 5.0}}}]}